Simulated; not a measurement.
{"formula": "Y2NiRh3", "space_group": "R-3m", "property": "orbital make-up of the electronic states", "method": {"name": "r²SCAN, with Löwdin's projections of the states", "program": "our DFT code", "known_error": "In our tests on 61 crystals, our DFT code and VASP agreed within 0.05 eV on a centre and 1 point on a share nine times in ten, but another choice of orbitals often changes a share by 10 to 60% of itself, and typically moves a centre by 0.1 eV, or by 0.3 for an early metal's d and 0.7 for a metal's p."}, "notes": ["Our DFT code projects the states on free atoms' orbitals, made orthogonal by Löwdin's method, and our own script averages over energy, so counts and shares are approximate.", "A shell's centre is the mean energy of the middle 80% of its filled states, over all its element's atoms, and its marks are the means around their 10% and 90% points. Its count includes its share of the bonds, so a formally empty shell has one too.", "Energies are from the Fermi level, and states are counted down to −12 eV, or −17 for Y 4d. A shell may have gaps between its marks, so its centre is a mean and needn't be a level. Weight in a distant band can pull a mark far out, and the centre too.", "Densities of states are of both spins, and are converged to about 5%, except beside narrow peaks and in dips. Those at the Fermi level are averaged over about 0.1 eV, so beside a steep edge they take in its tail.", "The rest of the states lies in shells that aren't named, such as most elements' outer s, or in no orbital, as between the atoms. Most metals' empty p shells aren't projected on, so their neighbours' counts and shares take in part of that weight.", "The d shell of Y is wide enough to take in part of the neighbours' states, so its weight in the filled states and at the Fermi level can be too high."], "structure": {"cell": {"a": 5.347, "c": 12.296}, "sites": [["Y", "6c", 0, 0, 0.3725], ["Ni", "3a", 0, 0, 0], ["Rh", "9d", 0.5, 0, 0.5]], "relaxed_in": "r²SCAN", "starting_structure": "a guess, made by putting other elements into another crystal's structure, and relaxing or resizing it with learned potentials"}, "values": {"filled_shells": {"Y 4d": {"electrons_per_atom": 2.1, "centre_eV": -2.63, "lower_mark_eV": -4.5, "upper_mark_eV": -0.7}, "Ni 3d": {"electrons_per_atom": 8.8, "centre_eV": -1.85, "lower_mark_eV": -3.5, "upper_mark_eV": -0.7}, "Rh 4d": {"electrons_per_atom": 8.3, "centre_eV": -2.65, "lower_mark_eV": -4.3, "upper_mark_eV": -0.8}}, "states_at_the_fermi_level_per_eV_per_atom": 0.65, "mean_states_per_eV_per_atom_in_ranges_from_the_fermi_level": {"−1.5 to 0 eV": 1.27, "−0.3 to 0 eV": 0.59, "0 to 0.3 eV": 0.75, "0 to 1.5 eV": 0.63}, "shares_at_the_fermi_level_percent": {"Rh 4d": 45, "Y 4d": 23, "Ni 3d": 21, "the rest": 11}, "states_at_the_fermi_level_per_eV_per_atom_of_its_element": {"Y 4d": 0.45, "Ni 3d": 0.81, "Rh 4d": 0.58}}, "ground_state": {"method": "r²SCAN", "program": "our DFT code", "energy_above_hull_meV_per_atom": 3, "magnetic_order": "none"}, "notes_on_the_results": {"notes": ["Within 1.5 eV of the Fermi level the density of states, per eV and atom and averaged over about 0.1 eV, is highest (2.46) at −1.10 eV. Within 1.5 eV of the Fermi level it is lowest (0.43) at +0.60 eV."]}, "run_times": {"this_property": ["Our DFT code, r²SCAN single point with density of states (6 atoms, 8×8×8 k-mesh, 15×15×15 k-mesh for the density of states): 10 s on 16 vCPUs (AMD EPYC)."]}}